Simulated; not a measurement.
{"formula": "RbSnPO4", "space_group": "P2_1/m", "property": "band gap", "method": {"name": "HSE06, without phonons or spin–orbit coupling, but for the values that name the coupling", "program": "dft", "known_error": "In our tests on crystals other than halides to which it gave 4 to 6 eV, HSE06 missed 14 measured band gaps by 0.4 eV on average, nearly always too narrow, and 28 edges of absorption by as much, either way."}, "notes": ["HSE06's band edges were sought on its k-mesh, at points where the ground state's bands lie at or near their edges, and where its own levels pointed to a narrower gap. So a place that symmetry doesn't fix is usually taken from those bands, and is only rough.", "The change that spin–orbit coupling makes to the gap is from HSE06 made self-consistent with it.", "Coordinates of k are in the reciprocal axes of the conventional cell."], "structure": {"cell": {"a": 6.915, "b": 5.461, "c": 7.969, "beta": 114.12}, "sites": [["Rb", "2e", 0.2353, 0.25, 0.0223], ["Sn", "2e", 0.2847, 0.25, 0.5414], ["P", "2e", 0.8011, 0.25, 0.2822], ["O", "2e", 0.9102, 0.25, 0.1524], ["O", "2e", 0.9601, 0.25, 0.4883], ["O", "4f", 0.3429, 0.5193, 0.7488]], "relaxed_in": "r²SCAN", "starting_structure": "a guess, made by putting other elements into another crystal's structure, and relaxing or resizing it with learned potentials"}, "values": {"band_gap_eV": 4.47, "gap_type": "indirect", "valence_top_at": "Γ", "conduction_bottom_at": "near k = (0.51, 0.38, −0.42)", "least_direct_gap_eV": 4.76, "least_direct_gap_at": "zone-boundary point k = (0, 0, 0.5)", "band_gap_with_spin_orbit_eV": 4.46, "least_direct_gap_with_spin_orbit_eV": 4.75}, "ground_state": {"method": "r²SCAN", "program": "dft", "energy_above_hull_meV_per_atom": 0, "band_gap_eV": 3.87, "band_gap_with_spin_orbit_eV": 3.86, "magnetic_order": "none"}, "run_times": {"this_property": ["HSE06 single point with band energies, 2 runs (14 atoms): 9 s (18 k-points, bands at 1 k-point) and 12 s (24 k-points, bands at 6 k-points) on 16 vCPUs (AMD EPYC).", "HSE06+SOC single point with band energies (14 atoms, 18 k-points, bands at 1 k-point): 44 s on 16 vCPUs (AMD EPYC).", "Together these used 17 vCPU-minutes."]}}